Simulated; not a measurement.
{"series": "Interstitials at the intrinsic stacking fault on (1 1 1) in zinc-blende AlP", "what_changes": "the guest", "about": "These values are gathered from the members' own records, and the series may have further members that aren't given here. A pair of members is compared in the methods that have both. The methods disagree on it if two put it in opposite orders, each by more than any stated margin, and it's otherwise too close to tell if one is within that margin. Signs are counted likewise. A percentage is null where the mean size is within the margin. Agreement between methods doesn't show that they're right.", "quantities": [{"quantity": "the segregation energy on the lowest site found in the fault's own layers, in eV", "methods_and_checks": [{"for": ["interstitial He, neutral"], "about": "Each energy is against a site far from the fault, and is negative where the fault binds the guest. r²SCAN relaxed a member in VASP 6.6.1, with plane waves and PAW, and any other functional is a single point on that structure, scaled to its own volume but for HSE06, which had one k-point and adds r²SCAN's change from that to its mesh. No segregation energy has been checked against a measurement. Any checks and tests that are quoted were made in another program, our DFT code, on like cells. On 33 cases in semiconductors, the two programs' segregation energies differed on average by 0.005 eV (2%) in r²SCAN and 0.004 (2%) in HSE06, and at most by 0.04 of 1.5 eV."}, {"for": ["interstitial Li, at a charge of +1", "interstitial Na, at a charge of +1", "interstitial Cu, at a charge of +1"], "about": "Each energy is against a site far from the fault, and is negative where the fault binds the guest. The fault is polar: in r²SCAN an electron's potential energy steps by +0.069 eV across it, as the height rises towards the cation face. So a positive guest lies 0.069 eV higher anywhere below the fault, until free carriers screen the step. Its energies are shifted to count from the crystal on the other side, with the repeated cell's own field taken out. Every method takes r²SCAN's step, so they agree more than they otherwise would. r²SCAN relaxed a member in VASP 6.6.1, with plane waves and PAW, and any other functional is a single point on that structure, scaled to its own volume but for HSE06, which had one k-point and adds r²SCAN's change from that to its mesh. No segregation energy has been checked against a measurement. Any checks and tests that are quoted were made in another program, our DFT code, on like cells. On 33 cases in semiconductors, the two programs' segregation energies differed on average by 0.005 eV (2%) in r²SCAN and 0.004 (2%) in HSE06, and at most by 0.04 of 1.5 eV."}], "members": [{"member": "interstitial He, neutral", "r2SCAN": -0.211, "HSE06": -0.185, "PBEsol": -0.188}, {"member": "interstitial Li, at a charge of +1", "r2SCAN": 0.1, "HSE06": 0.096, "PBEsol": 0.058}, {"member": "interstitial Na, at a charge of +1", "r2SCAN": -0.61, "HSE06": -0.592, "PBEsol": -0.573}, {"member": "interstitial Cu, at a charge of +1", "r2SCAN": 0.218, "HSE06": 0.262, "PBEsol": 0.254}], "agreement": {"margin": 0.01, "all methods": {"on_each_member's_sign": {"agree": 4, "disagree": 0}, "on_each_pair's_order": {"agree": 6, "disagree": 0}}, "HSE06 against r2SCAN": {"on_each_member's_sign": {"agree": 4, "disagree": 0}, "on_each_pair's_order": {"agree": 6, "disagree": 0}, "mean_difference": 0.021, "mean_absolute_difference_as_percent_of_the_mean_size": 8.1, "mean_absolute_difference_in_changes_between_members_as_percent_of_their_mean_size": 5.4}, "PBEsol against r2SCAN": {"on_each_member's_sign": {"agree": 4, "disagree": 0}, "on_each_pair's_order": {"agree": 6, "disagree": 0}, "mean_difference": 0.0135, "mean_absolute_difference_as_percent_of_the_mean_size": 12.1, "mean_absolute_difference_in_changes_between_members_as_percent_of_their_mean_size": 8.9}}}]}